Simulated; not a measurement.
{"series": "Diffusion of Cu along the Σ5 (210)[001] symmetric tilt boundary of metals", "what_changes": "the host", "about": "These values are gathered from the members' own records, and the series may have further members that aren't given here. A pair of members is compared in the methods that have both. The methods disagree on it if two put it in opposite orders, each by more than any stated margin, and it's otherwise too close to tell if one is within that margin. Signs are counted likewise. A percentage is null where the mean size is within the margin. Agreement between methods doesn't show that they're right.", "quantities": [{"quantity": "activation energy in the easiest direction, in eV", "methods_and_checks": [{"for": ["Al (fcc)", "Mo (bcc)", "Rh (fcc)", "Ta (bcc)", "W (bcc)", "Ir (fcc)"], "about": "r²SCAN forms and saddles in the DFT code, from a learned potential's search, with the other methods as single points on those structures, scaled to their own lattices. They're at 0 K, with one defect in a small periodic cell. Each activation energy counts from the lowest state in its own cell, so a boundary that binds the mover can have a higher one than the crystal and still carry more. H, B, C, N and O were made to travel only as interstitials. This sort missed its lab check, of activation energies in metals. Differences between guests in one metal were off by 0.41 eV, or 148% of their measured size. Differences between metals' self-diffusion were off by 0.50 eV, or 54% of their measured size. Most guests' measurements are of the triple product, which includes segregation, and were compared with the route's top over the guest in the perfect crystal. The median of three of our higher-energy boundaries stood for a polycrystal. Each was taken in its easiest direction, though a real polycrystal needs the harder ones too."}, {"for": ["Ni (fcc)"], "about": "Each activation energy counts from the lowest state in its own cell, so a boundary that binds the mover can have a higher one than the crystal and still carry more. H, B, C, N and O were made to travel only as interstitials. This sort missed its lab check, of activation energies in metals. Differences between guests in one metal were off by 0.41 eV, or 148% of their measured size. Differences between metals' self-diffusion were off by 0.50 eV, or 54% of their measured size. Most guests' measurements are of the triple product, which includes segregation, and were compared with the route's top over the guest in the perfect crystal. The median of three of our higher-energy boundaries stood for a polycrystal. Each was taken in its easiest direction, though a real polycrystal needs the harder ones too."}], "members": [{"member": "Al (fcc)", "note": "For Cu in place of Al, with one Al vacancy, at the boundary: in its lowest form the two sides have sheared by 0.4 Å, which one defect couldn't do to a wide boundary, so its energy depends on the cell's coverage.", "r²SCAN": 0.88, "PBEsol": 0.77, "RPBE": 0.65}, {"member": "Ni (fcc)"}, {"member": "Mo (bcc)", "note": "For Cu in place of Mo, with one Mo vacancy, at the boundary: in this narrow cell it can travel through its periodic image, by a closed row of displaced atoms or by leaving a part of itself behind, which is no lone defect's route. Such forms, and the hops whose proposed paths do so, were set aside. For Cu as an interstitial, or on a site beside an interstitial Mo atom, at the boundary: in this narrow cell it can travel through its periodic image, by a closed row of displaced atoms or by leaving a part of itself behind, which is no lone defect's route. Such forms, and the hops whose proposed paths do so, were set aside. ", "r²SCAN": 1.63, "PBEsol": 1.68, "RPBE": 1.58}, {"member": "Rh (fcc)", "r²SCAN": 1.6, "PBEsol": 1.75, "RPBE": 1.53}, {"member": "Ta (bcc)", "r²SCAN": 2.58, "PBEsol": 2.66, "RPBE": 2.52}, {"member": "W (bcc)", "r²SCAN": 2.06, "PBEsol": 2.05, "RPBE": 1.98}, {"member": "Ir (fcc)", "r²SCAN": 2.23, "PBEsol": 2.21, "RPBE": 2.06}]}, {"quantity": "segregation energy of the lowest state, in eV (negative where it's bound)", "methods_and_checks": [{"for": ["Al (fcc)", "Mo (bcc)", "Rh (fcc)", "Ta (bcc)", "W (bcc)", "Ir (fcc)"], "about": "r²SCAN forms and saddles in the DFT code, from a learned potential's search, with the other methods as single points on those structures, scaled to their own lattices. They're at 0 K, with one defect in a small periodic cell. Each activation energy counts from the lowest state in its own cell, so a boundary that binds the mover can have a higher one than the crystal and still carry more. H, B, C, N and O were made to travel only as interstitials. This sort missed its lab check, of activation energies in metals. Differences between guests in one metal were off by 0.41 eV, or 148% of their measured size. Differences between metals' self-diffusion were off by 0.50 eV, or 54% of their measured size. Most guests' measurements are of the triple product, which includes segregation, and were compared with the route's top over the guest in the perfect crystal. The median of three of our higher-energy boundaries stood for a polycrystal. Each was taken in its easiest direction, though a real polycrystal needs the harder ones too."}, {"for": ["Ni (fcc)"], "about": "Each activation energy counts from the lowest state in its own cell, so a boundary that binds the mover can have a higher one than the crystal and still carry more. H, B, C, N and O were made to travel only as interstitials. This sort missed its lab check, of activation energies in metals. Differences between guests in one metal were off by 0.41 eV, or 148% of their measured size. Differences between metals' self-diffusion were off by 0.50 eV, or 54% of their measured size. Most guests' measurements are of the triple product, which includes segregation, and were compared with the route's top over the guest in the perfect crystal. The median of three of our higher-energy boundaries stood for a polycrystal. Each was taken in its easiest direction, though a real polycrystal needs the harder ones too."}], "members": [{"member": "Al (fcc)", "note": "For Cu in place of Al, with one Al vacancy, at the boundary: in its lowest form the two sides have sheared by 0.4 Å, which one defect couldn't do to a wide boundary, so its energy depends on the cell's coverage.", "r²SCAN": -0.57, "PBEsol": -0.61, "RPBE": -0.47}, {"member": "Ni (fcc)"}, {"member": "Mo (bcc)", "note": "For Cu in place of Mo, with one Mo vacancy, at the boundary: in this narrow cell it can travel through its periodic image, by a closed row of displaced atoms or by leaving a part of itself behind, which is no lone defect's route. Such forms, and the hops whose proposed paths do so, were set aside. For Cu as an interstitial, or on a site beside an interstitial Mo atom, at the boundary: in this narrow cell it can travel through its periodic image, by a closed row of displaced atoms or by leaving a part of itself behind, which is no lone defect's route. Such forms, and the hops whose proposed paths do so, were set aside. ", "r²SCAN": -1.04, "PBEsol": -0.99, "RPBE": -0.9}, {"member": "Rh (fcc)", "r²SCAN": -0.2, "PBEsol": -0.26, "RPBE": -0.19}, {"member": "Ta (bcc)", "r²SCAN": -0.82, "PBEsol": -0.76, "RPBE": -0.73}, {"member": "W (bcc)", "r²SCAN": -1.68, "PBEsol": -1.57, "RPBE": -1.46}, {"member": "Ir (fcc)", "r²SCAN": -0.21, "PBEsol": -0.2, "RPBE": -0.18}]}, {"quantity": "activation energy in the easiest direction less the perfect crystal's, in eV", "methods_and_checks": [{"for": ["Al (fcc)", "Mo (bcc)", "Rh (fcc)", "Ta (bcc)", "W (bcc)", "Ir (fcc)"], "about": "r²SCAN forms and saddles in the DFT code, from a learned potential's search, with the other methods as single points on those structures, scaled to their own lattices. They're at 0 K, with one defect in a small periodic cell. Each activation energy counts from the lowest state in its own cell, so a boundary that binds the mover can have a higher one than the crystal and still carry more. H, B, C, N and O were made to travel only as interstitials. This sort missed its lab check, of activation energies in metals. Differences between guests in one metal were off by 0.41 eV, or 148% of their measured size. Differences between metals' self-diffusion were off by 0.50 eV, or 54% of their measured size. Most guests' measurements are of the triple product, which includes segregation, and were compared with the route's top over the guest in the perfect crystal. The median of three of our higher-energy boundaries stood for a polycrystal. Each was taken in its easiest direction, though a real polycrystal needs the harder ones too."}, {"for": ["Ni (fcc)"], "about": "Each activation energy counts from the lowest state in its own cell, so a boundary that binds the mover can have a higher one than the crystal and still carry more. H, B, C, N and O were made to travel only as interstitials. This sort missed its lab check, of activation energies in metals. Differences between guests in one metal were off by 0.41 eV, or 148% of their measured size. Differences between metals' self-diffusion were off by 0.50 eV, or 54% of their measured size. Most guests' measurements are of the triple product, which includes segregation, and were compared with the route's top over the guest in the perfect crystal. The median of three of our higher-energy boundaries stood for a polycrystal. Each was taken in its easiest direction, though a real polycrystal needs the harder ones too."}], "members": [{"member": "Al (fcc)", "note": "For Cu in place of Al, with one Al vacancy, at the boundary: in its lowest form the two sides have sheared by 0.4 Å, which one defect couldn't do to a wide boundary, so its energy depends on the cell's coverage.", "r²SCAN": -0.5, "PBEsol": -0.57, "RPBE": -0.49}, {"member": "Ni (fcc)"}, {"member": "Mo (bcc)", "note": "For Cu in place of Mo, with one Mo vacancy, at the boundary: in this narrow cell it can travel through its periodic image, by a closed row of displaced atoms or by leaving a part of itself behind, which is no lone defect's route. Such forms, and the hops whose proposed paths do so, were set aside. For Cu as an interstitial, or on a site beside an interstitial Mo atom, at the boundary: in this narrow cell it can travel through its periodic image, by a closed row of displaced atoms or by leaving a part of itself behind, which is no lone defect's route. Such forms, and the hops whose proposed paths do so, were set aside. ", "r²SCAN": -2.6, "PBEsol": -2.38, "RPBE": -2.23}, {"member": "Rh (fcc)", "r²SCAN": -1.84, "PBEsol": -2.03, "RPBE": -1.68}, {"member": "Ta (bcc)", "r²SCAN": -0.28, "PBEsol": -0.47, "RPBE": -0.43}, {"member": "W (bcc)", "r²SCAN": -3.24, "PBEsol": -2.95, "RPBE": -2.78}, {"member": "Ir (fcc)", "r²SCAN": -1.79, "PBEsol": -2.16, "RPBE": -1.75}]}, {"quantity": "activation energy of that mover's dilute flux in the easiest direction less the perfect crystal's, in eV (with the segregation energy counted)", "methods_and_checks": [{"for": ["Al (fcc)", "Mo (bcc)", "Rh (fcc)", "Ta (bcc)", "W (bcc)", "Ir (fcc)"], "about": "r²SCAN forms and saddles in the DFT code, from a learned potential's search, with the other methods as single points on those structures, scaled to their own lattices. They're at 0 K, with one defect in a small periodic cell. Each activation energy counts from the lowest state in its own cell, so a boundary that binds the mover can have a higher one than the crystal and still carry more. H, B, C, N and O were made to travel only as interstitials. This sort missed its lab check, of activation energies in metals. Differences between guests in one metal were off by 0.41 eV, or 148% of their measured size. Differences between metals' self-diffusion were off by 0.50 eV, or 54% of their measured size. Most guests' measurements are of the triple product, which includes segregation, and were compared with the route's top over the guest in the perfect crystal. The median of three of our higher-energy boundaries stood for a polycrystal. Each was taken in its easiest direction, though a real polycrystal needs the harder ones too."}, {"for": ["Ni (fcc)"], "about": "Each activation energy counts from the lowest state in its own cell, so a boundary that binds the mover can have a higher one than the crystal and still carry more. H, B, C, N and O were made to travel only as interstitials. This sort missed its lab check, of activation energies in metals. Differences between guests in one metal were off by 0.41 eV, or 148% of their measured size. Differences between metals' self-diffusion were off by 0.50 eV, or 54% of their measured size. Most guests' measurements are of the triple product, which includes segregation, and were compared with the route's top over the guest in the perfect crystal. The median of three of our higher-energy boundaries stood for a polycrystal. Each was taken in its easiest direction, though a real polycrystal needs the harder ones too."}], "members": [{"member": "Al (fcc)", "note": "For Cu in place of Al, with one Al vacancy, at the boundary: in its lowest form the two sides have sheared by 0.4 Å, which one defect couldn't do to a wide boundary, so its energy depends on the cell's coverage.", "r²SCAN": -1.07, "PBEsol": -1.18, "RPBE": -0.96}, {"member": "Ni (fcc)"}, {"member": "Mo (bcc)", "note": "For Cu in place of Mo, with one Mo vacancy, at the boundary: in this narrow cell it can travel through its periodic image, by a closed row of displaced atoms or by leaving a part of itself behind, which is no lone defect's route. Such forms, and the hops whose proposed paths do so, were set aside. For Cu as an interstitial, or on a site beside an interstitial Mo atom, at the boundary: in this narrow cell it can travel through its periodic image, by a closed row of displaced atoms or by leaving a part of itself behind, which is no lone defect's route. Such forms, and the hops whose proposed paths do so, were set aside. ", "r²SCAN": -3.65, "PBEsol": -3.37, "RPBE": -3.13}, {"member": "Rh (fcc)", "r²SCAN": -2.04, "PBEsol": -2.29, "RPBE": -1.87}, {"member": "Ta (bcc)", "r²SCAN": -1.09, "PBEsol": -1.24, "RPBE": -1.16}, {"member": "W (bcc)", "r²SCAN": -4.91, "PBEsol": -4.52, "RPBE": -4.24}, {"member": "Ir (fcc)", "r²SCAN": -2.01, "PBEsol": -2.36, "RPBE": -1.93}]}]}